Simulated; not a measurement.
{"material": "P-3m1 Tm₂O₂S(0001) on Fddd InOF(011)", "family": "junctions of semiconductors and insulators", "design": {"substrate": "InOF", "film": "Tm2O2S", "fit": 1}, "method": "One abrupt interface between two stoichiometric slabs in vacuum, at 0 K, with the film strained to the substrate. Indices are on the axes of each space group's standard setting. Each crystal was relaxed beforehand in r²SCAN+rVV10 in VASP. The learned potential PET-MAD ranked its faces and endings, and with D3 chose the arrangement, and but for magnetic metals and some other magnets set the film's thinning and inner displacements and each slab's far face, which DFT holds as they are. r²SCAN+rVV10 in our DFT code (PAW, 480 eV, dipole correction) relaxed up to 6 Å on each side of the interface, and the same atoms of each slab alone, for up to three pairs of endings. The values are those of the pair with the highest work of separation less the cost of its two cuts, which is the potential's less what the bare slabs gain in DFT. Band edges are those of the unstrained bulk crystals in HSE06, plus any spin–orbit shift from r²SCAN in VASP, lined up by the atoms' potentials in each slab's middle, and followed to the interface along any field there.", "check_against_measurements": {"summary": "The valence offsets were compared with published measurements on 103 pairs, whatever face was measured, and the conduction offsets on 40, many of them derived from measured gaps. They were 0.91 and 0.93 eV off (root mean square). Half of the valence offsets were within 0.38 eV, but 19 missed by over 1 eV, and the worst by 3.9 eV. Sorted afterwards, those with a face that is said to be made neutral by a partly filled plane, or with a warning of a field, did no better than predicting no change, and those with a gap of over 6 eV were about 1.2 eV off. The work and the dipole are unchecked. About a fifth of the library was added after this comparison: most of its magnets, ordered alloys and semimetals, every crystal of over 24 atoms, and those with Pr, Nd or a noble gas.", "properties": {"valence offset": {"bar": "missed, with a mean error in a change of 0.92 eV, against a bar of 0.35 and 1.76 for predicting no change", "least_change_taken_as_resolved": "0.95 eV"}, "conduction offset": {"bar": "missed, with a mean error in a change of 0.70 eV, against a bar of 0.35 and 1.42 for predicting no change", "least_change_taken_as_resolved": "0.95 eV"}}}, "known_limit": "Where our DFT code holds a lanthanide's 4f shell in the core, it uses pslibrary's PAW files with an added f projector. That projector was set by agreement with VASP, so a repeat in VASP isn't wholly independent. Our DFT code often warns that a k-mesh, which is shifted off Γ, lacks the crystal's symmetry. For 107 bulk crystals with that warning, the HSE06 gaps were within 0.1 eV of VASP's. Its effect on the slabs is untested.", "warnings": ["The 4f electrons of Tm are held in the core, as for a trivalent atom, by pslibrary's PAW files with an added f projector that was set by agreement with VASP.", "Nothing tests how far the two crystals would react in time, or whether this interface could be grown. Other faces, endings or oxygen contents can give very different values."], "caution": "Some of these results are doubtful; see the notes after them.", "substrate": {"formula": "InOF", "space_group": "Fddd", "lattice_lengths_A": [7.045, 8.39, 10.218], "face": "(011)", "cells_in_the_ending": 1, "outer_planes_before_relaxing": "F, O₂ at 0.9 Å, In₂ at 1.3 Å, F₂ at 1.6 Å (the cut goes through a plane of F₂, and leaves it partly filled, with F)", "on_the_relaxed_bare_face": "each element's outermost atom lies at a depth of 0.0 Å for F, 0.6 Å for O and 1.1 Å for In", "hse06_gap_eV": 3.14, "r2scan_rvv10_gap_without_spin_orbit_coupling_eV": 2.12, "spin_orbit_coupling_included": true, "bare_ionisation_energy_eV": 7.95, "bare_electron_affinity_eV": 4.81}, "film": {"formula": "Tm2O2S", "space_group": "P-3m1", "lattice_lengths_A": [3.705, 3.705, 6.474], "face": "(0001)", "cells_in_the_ending": 1, "outer_planes_before_relaxing": "O, Tm at 0.6 Å, S at 2.4 Å", "on_the_relaxed_bare_face": "each element's outermost atom lies at a depth of 0.0 Å for O, 0.6 Å for Tm and 2.5 Å for S", "note": "The lattice lengths are the unstrained crystal's, and the bare levels the strained film's.", "hse06_gap_eV": 4.13, "r2scan_rvv10_gap_without_spin_orbit_coupling_eV": 3.45, "spin_orbit_coupling_included": true, "bare_ionisation_energy_eV": 5.95, "bare_electron_affinity_eV": 1.82}, "fit": "4 cells of Tm₂O₂S(0001) on 1 of InOF(011), with [1-100] along [01-1], in 46.6 Å² and 132 atoms; the film is strained by +3.0% and −4.9% in the plane and +0.9% along its normal", "values": {"valence_offset_eV": 1.42, "conduction_offset_eV": 2.41, "work_of_separation_J_per_m2": 1.86, "shortest_distance_across_A": 2.13, "interface_dipole_eV": -0.58, "alignment": "staggered (type II), with the lower conduction edge in InOF and the higher valence edge in Tm₂O₂S"}, "standard_errors": {}, "definitions": {"valence_offset_eV": "The film's valence edge less the substrate's.", "conduction_offset_eV": "The film's conduction edge less the substrate's.", "work_of_separation_J_per_m2": "The energy to part the interface into two relaxed slabs, with the film still strained.", "shortest_distance_across_A": "The shortest distance between an atom of the substrate and one of the film.", "interface_dipole_eV": "How far joining raises the film's levels against the substrate's, from where a common vacuum level puts them."}, "search": ["the learned potential PET-MAD, with D3's dispersion, relaxed 32 placings, and has a work of separation of 1.71 J/m² for this one", "InOF ends, before relaxing and in one cell of its face, in F, O₂ at 0.9 Å, In₂ at 1.3 Å, F₂ at 1.6 Å (the cut goes through a plane of F₂, and leaves it partly filled, with F)", "Tm₂O₂S ends, before relaxing and in one cell of its face, in O, Tm at 0.6 Å, S at 2.4 Å", "the potential has no spin, and was given Y in place of Tm"], "other_endings": [], "bonding": "shortest distance across 2.13 Å (Tm–F, the film's atom first); contacts within 1.17 times their covalent radii and 0.7 Å of both atoms' shortest: Tm–F 4.3 per nm² at 2.13–2.39 Å, O–In 6.4 per nm² at 2.19–2.37 Å, Tm–O 4.3 per nm² at 2.27 Å", "structure": {"cell_A": [[6.611, 0.0, 0.0], [0.0, 7.045, 0.0], [0.0, 0.0, 51.84]], "symbols": "F O O In In F F In In O O F F O O In In F F In In O O F F O O In In F F In In O O F F O O In In F F In In O O F F O O In In F F In In O O F F O O In In F F In In O O F O Tm S Tm O O Tm S Tm O O Tm S Tm O O Tm S Tm O O Tm S Tm O O Tm S Tm O O Tm S Tm O O Tm S Tm O O Tm S Tm O O Tm S Tm O O Tm S Tm O O Tm S Tm O", "substrate_atoms": 72, "positions_from_the_learned_potential_A": [[4.37, 3.37, 6.71], [3.79, 6.98, 7.37], [0.45, 5.31, 7.41], [1.72, 6.91, 7.88], [4.93, 5.23, 7.79], [2.93, 4.7, 8.48], [6.5, 1.1, 7.64], [4.47, 1.78, 8.24], [1.11, 3.58, 8.46], [2.28, 1.84, 8.64], [5.63, 3.49, 8.91], [1.62, 6.46, 9.92], [5.24, 6.24, 9.66], [1.2, 3.53, 10.62], [4.4, 1.73, 10.51], [5.63, 3.46, 11.04], [2.31, 1.73, 10.98], [0.32, 1.06, 11.35], [3.77, 4.47, 11.34], [1.82, 5.26, 11.7], [5.09, 7.03, 11.63], [6.26, 5.28, 12.08], [2.96, 0.0, 12.08], [5.69, 2.64, 12.96], [2.38, 2.64, 12.96], [5.12, 7.04, 13.85], [1.81, 5.28, 13.85], [2.97, 7.04, 14.26], [6.28, 5.28, 14.26], [4.36, 4.4, 14.58], [1.05, 0.88, 14.58], [5.75, 1.76, 14.91], [2.44, 3.52, 14.91], [3.6, 1.76, 15.32], [0.3, 3.52, 15.32], [3.03, 6.16, 16.21], [6.33, 6.16, 16.21], [2.46, 3.52, 17.09], [5.76, 1.76, 17.09], [0.31, 3.52, 17.5], [3.62, 1.76, 17.5], [1.7, 0.88, 17.83], [5.0, 4.4, 17.83], [3.08, 5.28, 18.15], [6.39, 7.04, 18.15], [0.94, 5.28, 18.56], [4.24, 0.0, 18.56], [0.37, 2.64, 19.45], [3.67, 2.64, 19.45], [6.41, 7.03, 20.33], [3.07, 5.27, 20.36], [4.26, 7.01, 20.73], [0.9, 5.22, 20.73], [5.51, 4.54, 21.21], [2.48, 1.11, 21.07], [0.46, 1.71, 21.4], [3.65, 3.44, 21.37], [4.95, 1.74, 21.79], [1.51, 3.53, 21.86], [4.12, 6.46, 22.85], [1.28, 6.42, 22.47], [3.67, 3.37, 23.55], [0.46, 1.69, 23.63], [1.55, 3.44, 24.11], [4.82, 1.56, 23.93], [2.78, 1.2, 24.98], [6.51, 4.85, 23.89], [4.46, 5.12, 24.52], [1.0, 6.85, 24.5], [2.34, 5.26, 24.96], [5.49, 6.95, 25.04], [5.54, 3.12, 25.26], [5.64, 6.83, 45.13], [4.49, 1.54, 44.49], [3.41, 6.83, 42.58], [5.62, 6.83, 40.68], [4.46, 1.54, 40.05], [5.66, 6.83, 38.38], [4.5, 1.54, 37.8], [3.41, 6.83, 35.95], [5.62, 6.83, 34.09], [4.46, 1.54, 33.51], [5.67, 6.83, 31.77], [4.51, 1.54, 31.14], [3.38, 6.79, 29.28], [5.57, 6.85, 27.36], [4.47, 1.58, 27.03], [5.64, 3.3, 45.13], [4.49, 5.07, 44.49], [3.41, 3.3, 42.58], [5.62, 3.3, 40.68], [4.46, 5.07, 40.05], [5.66, 3.3, 38.38], [4.5, 5.06, 37.8], [3.41, 3.3, 35.95], [5.62, 3.3, 34.09], [4.46, 5.07, 33.51], [5.67, 3.3, 31.78], [4.5, 5.06, 31.16], [3.38, 3.34, 29.29], [5.68, 3.28, 27.42], [4.47, 5.02, 26.73], [2.33, 1.54, 45.13], [1.19, 3.3, 44.49], [0.1, 1.54, 42.58], [2.32, 1.54, 40.68], [1.16, 3.3, 40.05], [2.36, 1.54, 38.38], [1.2, 3.3, 37.8], [0.11, 1.54, 35.95], [2.32, 1.54, 34.09], [1.16, 3.3, 33.51], [2.37, 1.54, 31.79], [1.21, 3.31, 31.16], [0.15, 1.54, 29.29], [2.37, 1.55, 27.36], [1.26, 3.25, 26.57], [2.33, 5.07, 45.13], [1.19, 6.83, 44.49], [0.1, 5.07, 42.58], [2.32, 5.07, 40.68], [1.16, 6.83, 40.05], [2.36, 5.07, 38.38], [1.2, 6.83, 37.8], [0.11, 5.06, 35.95], [2.32, 5.07, 34.09], [1.16, 6.83, 33.51], [2.36, 5.07, 31.8], [1.21, 6.83, 31.16], [0.13, 5.07, 29.25], [2.3, 5.07, 27.26], [1.11, 6.89, 26.72]], "relaxed_positions_A": [[4.37, 3.37, 6.71], [3.79, 6.98, 7.37], [0.45, 5.31, 7.41], [1.72, 6.91, 7.88], [4.93, 5.23, 7.79], [2.93, 4.7, 8.48], [6.5, 1.1, 7.64], [4.47, 1.78, 8.24], [1.11, 3.58, 8.46], [2.28, 1.84, 8.64], [5.63, 3.49, 8.91], [1.62, 6.46, 9.92], [5.24, 6.24, 9.66], [1.2, 3.53, 10.62], [4.4, 1.73, 10.51], [5.63, 3.46, 11.04], [2.31, 1.73, 10.98], [0.32, 1.06, 11.35], [3.77, 4.47, 11.34], [1.82, 5.26, 11.7], [5.09, 7.03, 11.63], [6.26, 5.28, 12.08], [2.96, 0.0, 12.08], [5.69, 2.64, 12.96], [2.38, 2.64, 12.96], [5.12, 7.04, 13.85], [1.81, 5.28, 13.85], [2.97, 7.04, 14.26], [6.28, 5.28, 14.26], [4.36, 4.4, 14.58], [1.05, 0.88, 14.58], [5.75, 1.76, 14.91], [2.44, 3.52, 14.91], [3.6, 1.76, 15.32], [0.3, 3.52, 15.32], [3.03, 6.16, 16.21], [6.33, 6.16, 16.21], [2.46, 3.52, 17.09], [5.76, 1.76, 17.09], [0.31, 3.52, 17.5], [3.62, 1.76, 17.5], [1.7, 0.88, 17.83], [5.0, 4.4, 17.83], [3.08, 5.28, 18.15], [6.39, 7.04, 18.15], [0.94, 5.28, 18.56], [4.24, 0.0, 18.56], [0.37, 2.64, 19.45], [3.67, 2.64, 19.45], [6.4, 7.02, 20.32], [3.06, 5.26, 20.34], [4.25, 7.0, 20.74], [0.9, 5.21, 20.74], [5.51, 4.51, 21.16], [2.45, 1.1, 20.96], [0.45, 1.7, 21.41], [3.64, 3.42, 21.38], [4.93, 1.73, 21.8], [1.51, 3.52, 21.86], [4.1, 6.41, 22.81], [1.33, 6.46, 22.43], [3.67, 3.36, 23.55], [0.45, 1.68, 23.61], [1.52, 3.43, 24.14], [4.82, 1.58, 23.97], [2.76, 1.19, 24.93], [6.51, 4.87, 23.76], [4.46, 5.12, 24.5], [1.0, 6.84, 24.47], [2.34, 5.26, 24.93], [5.5, 6.94, 25.01], [5.62, 3.19, 25.21], [5.61, 6.84, 44.83], [4.47, 1.56, 44.19], [3.39, 6.84, 42.28], [5.6, 6.84, 40.38], [4.44, 1.56, 39.74], [5.64, 6.84, 38.08], [4.48, 1.56, 37.49], [3.39, 6.84, 35.64], [5.6, 6.84, 33.79], [4.44, 1.56, 33.21], [5.64, 6.84, 31.54], [4.49, 1.56, 30.96], [3.38, 6.82, 29.12], [5.57, 6.88, 27.27], [4.48, 1.6, 26.88], [5.61, 3.32, 44.83], [4.47, 5.08, 44.19], [3.39, 3.32, 42.28], [5.6, 3.32, 40.38], [4.44, 5.08, 39.74], [5.64, 3.32, 38.08], [4.48, 5.08, 37.49], [3.39, 3.32, 35.64], [5.6, 3.32, 33.79], [4.44, 5.08, 33.21], [5.64, 3.32, 31.54], [4.49, 5.08, 30.97], [3.38, 3.34, 29.13], [5.65, 3.29, 27.34], [4.47, 5.04, 26.69], [2.31, 1.56, 44.83], [1.16, 3.32, 44.19], [0.08, 1.56, 42.28], [2.29, 1.56, 40.38], [1.13, 3.32, 39.74], [2.33, 1.56, 38.08], [1.17, 3.32, 37.49], [0.08, 1.56, 35.64], [2.3, 1.56, 33.79], [1.13, 3.32, 33.21], [2.34, 1.56, 31.55], [1.19, 3.32, 30.97], [0.14, 1.56, 29.13], [2.38, 1.56, 27.26], [1.29, 3.26, 26.49], [2.31, 5.08, 44.83], [1.16, 6.84, 44.19], [0.08, 5.08, 42.28], [2.29, 5.08, 40.38], [1.13, 6.84, 39.74], [2.33, 5.08, 38.08], [1.17, 6.84, 37.49], [0.08, 5.08, 35.64], [2.3, 5.08, 33.79], [1.13, 6.84, 33.21], [2.34, 5.08, 31.55], [1.19, 6.84, 30.97], [0.13, 5.08, 29.09], [2.29, 5.08, 27.19], [1.12, 6.9, 26.67]], "largest_force_eV_per_A": 0.02}, "notes_on_the_results": {"warnings": ["InOF's bare levels, and so the dipole, are those of its partly filled plane, and may be far from a real surface's. So may the line-up, where the crystals hardly bond.", "The slab of Tm₂O₂S carries a field, by which its levels are put 0.16 eV higher at the interface than in its middle. The values are less sure for that."]}, "run_times": ["structure search with the learned potential PET-MAD and D3 (132 atoms): 507 s on 16 vCPUs (AMD EPYC).", "r²SCAN+rVV10 potentials and edges of a bulk crystal in our DFT code, 2 runs (5 to 12 atoms): 8 to 18 s each on 16 vCPUs (AMD EPYC, Intel Xeon).", "HSE06 band edges of a bulk crystal in our DFT code (12 atoms): 10 s on 16 vCPUs (AMD EPYC).", "HSE06 band edges of a bulk crystal in our DFT code (5 atoms): 21 s on 16 vCPUs (AMD EPYC).", "r²SCAN+rVV10 relaxation of a slab in our DFT code, 3 runs (60 to 132 atoms): 50 to 1,569 s each on 16 vCPUs (Intel Xeon).", "r²SCAN+rVV10 single point of a slab in our DFT code, 3 runs (60 to 132 atoms): 23 to 124 s each on 16 vCPUs (AMD EPYC)."]}